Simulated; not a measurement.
{"formula": "Ba(OH)At", "space_group": "Pnma", "property": "orbital make-up of the electronic states", "method": {"name": "r²SCAN+rVV10, with Löwdin's projections of the states", "program": "our DFT code", "known_error": "In our tests on 61 crystals, our DFT code and VASP agreed within 0.05 eV on a centre and 1 point on a share nine times in ten, but another choice of orbitals often changes a share by 10 to 60% of itself, and typically moves a centre by 0.1 eV, or by 0.3 for an early metal's d and 0.7 for a metal's p."}, "notes": ["Our DFT code projects the states on free atoms' orbitals, made orthogonal by Löwdin's method, and our own script averages over energy, so counts and shares are approximate.", "A shell's centre is the mean energy of the middle 80% of its filled states, over all its element's atoms, and its marks are the means around their 10% and 90% points. Its count includes its share of the bonds, so a formally empty shell has one too.", "What a shell has below the lowest energy that is counted, as in the 2s bands of N, O and F, is left out, so its count can be short.", "Energies are from the valence-band top, and states are counted down to −12 eV, or −17 for Ba 5p. A shell may have gaps between its marks, so its centre is a mean and needn't be a level. Weight in a distant band can pull a mark far out, and the centre too.", "The shares of the highest filled and the lowest empty state are means over any states that are degenerate with them. Those within 0.3 eV can differ, since a flatter band nearby can outweigh that state.", "The empty d shell of Ba is projected on for the shares, and not for the counts.", "The d shell of Ba is wide enough to take in part of the neighbours' states, so its weight in the filled states can be too high.", "These states are calculated without spin–orbit coupling, which would split At 6p and Ba 5p.", "The remaining notes are on the crystal's structure and ground state.", "Nearly all the compounds of At from which the hull is built are copies of like elements' compounds, so a missing competing phase is likelier than usual.", "Spin–orbit coupling, left out unless a result names it, is strong in At. In our r²SCAN tests it raised four astatides' formation energies by 0.2 eV per At atom, lowered KAtF₄'s by as much, and narrowed the astatides' gaps by up to 0.9 eV.", "The gap in r²SCAN+rVV10 is typically 20 to 30% too narrow, by our tests.", "With spin–orbit coupling a gap in r²SCAN+rVV10 is usually too narrow, so it needn't be nearer the real one than the gap without."], "caution": "Some of these results are doubtful; see the notes after them.", "structure": {"cell": {"a": 8.157, "b": 4.523, "c": 11.234}, "sites": [["Ba", "4c", 0.185, 0.25, 0.0769], ["O", "4c", 0.3703, 0.25, 0.4657], ["H", "4c", 0.2938, 0.25, 0.4], ["At", "4c", 0.4715, 0.25, 0.8184]], "relaxed_in": "r²SCAN+rVV10", "starting_structure": "a guess, made by putting other elements into another crystal's structure, with its cell estimated from like compounds, by learned potentials and a fit to DFT's volumes"}, "values": {"filled_shells": {"Ba 5p": {"electrons_per_atom": 5.9, "centre_eV": -11.18, "lower_mark_eV": -11.4, "upper_mark_eV": -10.8}, "O 2p": {"electrons_per_atom": 5.3, "centre_eV": -2.47, "lower_mark_eV": -5.4, "upper_mark_eV": -1.0}, "H 1s": {"electrons_per_atom": 0.3, "centre_eV": -5.12, "lower_mark_eV": -5.9, "upper_mark_eV": -5.0}, "At 6p": {"electrons_per_atom": 5.7, "centre_eV": -0.91, "lower_mark_eV": -1.8, "upper_mark_eV": -0.2}}, "shares_within_0.3_eV_of_the_valence_band_top_percent": {"At 6p": 89, "O 2p": 5, "Ba 5d": 4, "the rest": 2}, "shares_within_0.3_eV_of_the_conduction_band_bottom_percent": {"Ba 5d": 7, "H 1s": 5, "O 2p": 3, "At 6p": 3, "the rest": 83}, "shares_of_the_highest_filled_state_percent": {"At 6p": 82, "O 2p": 15, "Ba 5d": 1, "the rest": 2}, "shares_of_the_lowest_empty_state_percent": {"Ba 5d": 5, "H 1s": 4, "O 2p": 2, "At 6p": 1, "the rest": 88}}, "ground_state": {"method": "r²SCAN+rVV10", "program": "our DFT code", "energy_above_hull_meV_per_atom": 0, "magnetic_order": "none"}, "notes_on_the_results": {"notes": ["The highest energy at which Ba 5p holds most of the states is −10.97 eV, and the next band begins 5.70 eV above that.", "The rest of the states lies in shells that aren't named, such as most elements' outer s, or in no orbital, as between the atoms. At the conduction-band bottom it is so large that the named shells are a poor description. Most metals' empty p shells aren't projected on, so their neighbours' counts and shares take in part of that weight."]}, "run_times": {"this_property": ["Our DFT code, r²SCAN+rVV10 single point with density of states, 2 runs (16 atoms, 54 k-points, 420-point k-mesh for the density of states): 29 to 63 s each on 16 vCPUs (Intel Xeon).", "Of these, the runs added for the analysis of the shells (methods run: r²SCAN+rVV10) used 7.7 vCPU-minutes.", "Of these, the runs added for the analysis of the band edges (methods run: r²SCAN+rVV10) used 17 vCPU-minutes.", "A calculation may also rest on runs that weren't added for it."]}}